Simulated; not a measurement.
{"material": "Pmmn Ag₃Sn(001) on Pnma SnSe(100)", "family": "metals on semiconductors and insulators", "design": {"substrate": "SnSe", "film": "Ag3Sn", "fit": 1}, "method": "One abrupt interface between two stoichiometric slabs in vacuum, at 0 K, with the film strained to the substrate. Indices are on the axes of each space group's standard setting. Each crystal was relaxed beforehand in r²SCAN+rVV10 in VASP. The learned potential PET-MAD ranked its faces and endings, and with D3 chose the arrangement, and but for magnetic metals and some other magnets set the film's thinning and inner displacements and each slab's far face, which DFT holds as they are. r²SCAN+rVV10 in our DFT code (PAW, 480 eV, dipole correction) relaxed up to 6 Å on each side of the interface, and the same atoms of each slab alone, for up to three pairs of endings. The values are those of the pair with the highest work of separation less the cost of its two cuts, which is the potential's less what the bare slabs gain in DFT. Band edges are those of the unstrained bulk crystals in HSE06, plus any spin–orbit shift from r²SCAN in VASP, lined up by the atoms' potentials in each slab's middle, and followed to the interface along any field there.", "check_against_measurements": {"summary": "The barriers were compared with published measurements on 249 pairs, whatever face was measured and with a pair's two barriers related by its measured gap, and were 0.45 eV off for electrons and 0.53 for holes (root mean square), with the largest misses on wide gaps. Their differences between two substrates under one metal beat predicting none, though for electrons only narrowly without the gaps of over 5 eV, but those between two metals on one substrate didn't: they were 0.44 eV off against 0.38, though 70% of those measured at 0.2 eV or more had the right sign. The works were compared with those of 62 pairs, mostly from liquid drops on ceramics or glass and then raised by 28% (the median by which the solid metals' calculated surface energies exceed their liquids' measured surface tensions), and were 0.76 J/m² too high on average, most of all on nitrides, SiC and diamond, and their differences were worse than predicting none (1.04 against 0.54 J/m²). The dipole is unchecked. Where two metals' barriers were calculated to differ by 0.65 eV or more, the measured difference was typically a third of that, so a ranking of metals is the calculation's, and may not hold in real contacts. The 25 electron barriers that were calculated at 0.6 eV or less, with 1.5 eV or more for holes, were 0.5 eV too low on average. About a fifth of the library was added after this comparison: most of its magnets, ordered alloys and semimetals, every crystal of over 24 atoms, and those with Pr, Nd or a noble gas. Eleven electron barriers with those metals, seven of them Cr's, were then 0.77 eV off, or 0.43 without Cr on BN, which was 2.2 eV too low. Three more were stopped unfinished.", "properties": {"electron barrier": {"bar": "missed, with an error in a change of substrate of 0.63 eV, against a bar of 0.40 and 1.31 for predicting no change", "least_change_taken_as_resolved": "0.65 eV"}, "hole barrier": {"bar": "missed, with an error in a change of substrate of 0.80 eV, against a bar of 0.40 and 1.71 for predicting no change", "least_change_taken_as_resolved": "0.8 eV"}}, "failed": {"a barrier's change between two metals on one substrate": "an error of 0.44 eV, against a bar of 0.40 and 0.38 for predicting no change", "work of separation": "an error in a change of 1.04 J/m², against a bar of 0.45 and 0.54 for predicting no change"}}, "known_limit": "Against measurements of liquid metals on crystals with a gap, this method's works of separation did worse than predicting no change. They are those of ideal, clean faces, and can be many times the measured ones, above all on diamond, SiC and nitrides.", "warnings": ["Nothing tests how far the two crystals would react in time, or whether this interface could be grown. Other faces, endings or oxygen contents can give very different values."], "substrate": {"formula": "SnSe", "space_group": "Pnma", "lattice_lengths_A": [11.486, 4.112, 4.608], "face": "(100)", "cells_in_the_ending": 1, "outer_planes_before_relaxing": "Sn, Se at 0.3 Å, Se at 2.7 Å", "on_the_relaxed_bare_face": "each element's outermost atom lies at a depth of 0.0 Å for Sn and 0.3 Å for Se", "hse06_gap_eV": 0.98, "r2scan_rvv10_gap_without_spin_orbit_coupling_eV": 0.84, "spin_orbit_coupling_included": true, "bare_ionisation_energy_eV": 4.73, "bare_electron_affinity_eV": 3.75}, "film": {"formula": "Ag3Sn", "space_group": "Pmmn", "lattice_lengths_A": [4.764, 6.022, 5.165], "face": "(001)", "cells_in_the_ending": 1, "outer_planes_before_relaxing": "AgSn, Ag₂ at 0.9 Å, Ag₂ at 2.6 Å", "on_the_relaxed_bare_face": "each element's outermost atom lies at a depth of 0.0 Å for Sn and 0.3 Å for Ag", "note": "The lattice lengths are the unstrained crystal's, and the bare levels the strained film's.", "bare_work_function_eV": 4.37}, "fit": "2 cells of Ag₃Sn(001) on 3 of SnSe(100), with [100] along [001], in 56.8 Å² and 96 atoms; the film is strained by +2.4% and −3.3% in the plane and +0.6% along its normal", "values": {"electron_barrier_eV": 0.3, "hole_barrier_eV": 0.68, "work_of_separation_J_per_m2": 0.68, "shortest_distance_across_A": 2.86, "interface_dipole_eV": 0.33}, "standard_errors": {}, "definitions": {"electron_barrier_eV": "The substrate's conduction edge less the Fermi level.", "hole_barrier_eV": "The Fermi level less the substrate's valence edge.", "work_of_separation_J_per_m2": "The energy to part the interface into two relaxed slabs, with the film still strained.", "shortest_distance_across_A": "The shortest distance between an atom of the substrate and one of the film.", "interface_dipole_eV": "How far joining raises the film's levels against the substrate's, from where a common vacuum level puts them."}, "search": ["the learned potential PET-MAD, with D3's dispersion, relaxed 32 placings, and has a work of separation of 0.71 J/m² for this one", "SnSe ends, before relaxing and in one cell of its face, in Sn, Se at 0.3 Å, Se at 2.7 Å", "Ag₃Sn ends, before relaxing and in one cell of its face, in AgSn, Ag₂ at 0.9 Å, Ag₂ at 2.6 Å"], "other_endings": [], "bonding": "shortest distance across 2.86 Å (Sn–Se, the film's atom first); contacts within 1.17 times their covalent radii and 0.7 Å of both atoms' shortest: Sn–Se 1.8 per nm² at 2.86 Å, Ag–Se 3.5 per nm² at 2.97–2.99 Å, Ag–Sn 3.5 per nm² at 3.15 Å", "structure": {"cell_A": [[0.0, 4.608, 0.0], [-12.337, 0.0, 0.0], [0.0, 0.0, 50.4]], "symbols": "Sn Se Se Sn Sn Se Se Sn Sn Se Se Sn Sn Se Se Sn Sn Se Se Sn Sn Se Se Sn Sn Se Se Sn Sn Se Se Sn Sn Se Se Sn Sn Se Se Sn Sn Se Se Sn Sn Se Se Sn Sn Ag Ag Ag Ag Ag Ag Sn Sn Ag Ag Ag Ag Ag Ag Sn Sn Ag Ag Ag Ag Ag Ag Sn Sn Ag Ag Ag Ag Ag Ag Sn Sn Ag Ag Ag Ag Ag Ag Sn Sn Ag Ag Ag Ag Ag Ag Sn", "substrate_atoms": 48, "positions_from_the_learned_potential_A": [[-5.16, 4.13, 6.92], [-7.21, 2.27, 7.23], [-5.16, 4.58, 9.62], [-7.21, 1.81, 9.93], [-5.14, 2.87, 12.69], [-7.2, 0.09, 13.02], [-5.14, 2.39, 15.41], [-7.2, 0.56, 15.75], [-5.14, 4.04, 18.43], [-7.2, 2.22, 18.76], [-5.14, 4.52, 21.15], [-7.2, 1.74, 21.49], [-5.13, 2.9, 24.17], [-7.2, 0.1, 24.52], [-5.09, 2.4, 26.98], [-7.19, 0.55, 27.3], [-1.04, 4.13, 6.92], [-3.1, 2.27, 7.23], [-1.05, 4.58, 9.62], [-3.1, 1.81, 9.93], [-1.03, 2.87, 12.69], [-3.08, 0.09, 13.02], [-1.03, 2.39, 15.41], [-3.08, 0.56, 15.75], [-1.03, 4.04, 18.43], [-3.08, 2.22, 18.76], [-1.03, 4.52, 21.15], [-3.08, 1.74, 21.49], [-1.03, 2.95, 24.05], [-3.08, 0.12, 24.48], [-1.03, 2.39, 26.86], [-3.08, 0.51, 27.28], [-9.27, 4.13, 6.92], [-11.32, 2.27, 7.23], [-9.27, 4.58, 9.62], [-11.33, 1.81, 9.93], [-9.25, 2.87, 12.69], [-11.31, 0.09, 13.02], [-9.25, 2.39, 15.41], [-11.31, 0.56, 15.75], [-9.25, 4.04, 18.43], [-11.31, 2.22, 18.76], [-9.25, 4.52, 21.15], [-11.31, 1.74, 21.49], [-9.26, 2.89, 24.18], [-11.31, 0.11, 24.49], [-9.31, 2.39, 26.98], [-11.32, 0.51, 27.29], [-10.33, 0.61, 43.48], [-7.24, 0.6, 43.23], [-8.82, 2.91, 42.61], [-5.65, 2.91, 42.6], [-8.81, 0.6, 40.84], [-5.67, 0.6, 40.84], [-10.32, 2.9, 40.05], [-7.24, 2.91, 39.99], [-10.32, 0.6, 38.25], [-7.24, 0.6, 38.23], [-8.78, 2.91, 37.38], [-5.69, 2.9, 37.38], [-8.78, 0.6, 35.68], [-5.7, 0.6, 35.68], [-10.32, 2.91, 34.84], [-7.24, 2.91, 34.81], [-10.38, 0.6, 33.07], [-7.23, 0.61, 33.02], [-8.82, 2.91, 32.28], [-5.65, 2.92, 32.29], [-8.83, 0.61, 30.55], [-5.64, 0.62, 30.54], [-10.28, 2.93, 29.65], [-7.24, 2.93, 29.86], [-4.16, 0.61, 43.48], [-1.07, 0.6, 43.23], [-2.65, 2.91, 42.61], [-11.82, 2.91, 42.6], [-2.65, 0.6, 40.84], [-11.83, 0.6, 40.84], [-4.15, 2.9, 40.05], [-1.07, 2.91, 39.99], [-4.15, 0.6, 38.25], [-1.07, 0.6, 38.23], [-2.61, 2.91, 37.38], [-11.86, 2.9, 37.38], [-2.61, 0.6, 35.68], [-11.86, 0.6, 35.68], [-4.15, 2.91, 34.84], [-1.07, 2.91, 34.81], [-4.08, 0.6, 33.07], [-1.06, 0.6, 32.98], [-2.61, 2.91, 32.18], [-11.86, 2.9, 32.18], [-2.6, 0.61, 30.36], [-11.86, 0.6, 30.36], [-4.18, 2.93, 29.66], [-1.06, 2.9, 29.66]], "relaxed_positions_A": [[-5.16, 4.13, 6.92], [-7.21, 2.27, 7.23], [-5.16, 4.58, 9.62], [-7.21, 1.81, 9.93], [-5.14, 2.87, 12.69], [-7.2, 0.09, 13.02], [-5.14, 2.39, 15.41], [-7.2, 0.56, 15.75], [-5.14, 4.04, 18.43], [-7.2, 2.22, 18.76], [-5.14, 4.52, 21.15], [-7.2, 1.74, 21.49], [-5.14, 2.93, 24.17], [-7.2, 0.12, 24.53], [-5.06, 2.46, 26.94], [-7.2, 0.63, 27.33], [-1.04, 4.13, 6.92], [-3.1, 2.27, 7.23], [-1.05, 4.58, 9.62], [-3.1, 1.81, 9.93], [-1.03, 2.87, 12.69], [-3.08, 0.09, 13.02], [-1.03, 2.39, 15.41], [-3.08, 0.56, 15.75], [-1.03, 4.04, 18.43], [-3.08, 2.22, 18.76], [-1.03, 4.52, 21.15], [-3.08, 1.74, 21.49], [-1.03, 2.99, 24.06], [-3.09, 0.15, 24.48], [-1.04, 2.43, 26.87], [-3.09, 0.56, 27.28], [-9.27, 4.13, 6.92], [-11.32, 2.27, 7.23], [-9.27, 4.58, 9.62], [-11.33, 1.81, 9.93], [-9.25, 2.87, 12.69], [-11.31, 0.09, 13.02], [-9.25, 2.39, 15.41], [-11.31, 0.56, 15.75], [-9.25, 4.04, 18.43], [-11.31, 2.22, 18.76], [-9.25, 4.52, 21.15], [-11.31, 1.74, 21.49], [-9.26, 2.93, 24.17], [-11.31, 0.14, 24.48], [-9.34, 2.45, 26.94], [-11.32, 0.56, 27.28], [-10.32, 0.57, 43.51], [-7.23, 0.57, 43.26], [-8.81, 2.87, 42.63], [-5.65, 2.87, 42.63], [-8.81, 0.57, 40.87], [-5.66, 0.57, 40.87], [-10.32, 2.87, 40.07], [-7.23, 2.87, 40.02], [-10.31, 0.57, 38.28], [-7.23, 0.57, 38.25], [-8.77, 2.87, 37.41], [-5.69, 2.87, 37.41], [-8.77, 0.57, 35.71], [-5.69, 0.57, 35.71], [-10.31, 2.87, 34.87], [-7.23, 2.87, 34.84], [-10.36, 0.57, 33.05], [-7.23, 0.56, 33.09], [-8.79, 2.86, 32.29], [-5.67, 2.87, 32.29], [-8.78, 0.56, 30.58], [-5.68, 0.56, 30.58], [-10.27, 2.87, 29.75], [-7.23, 2.88, 29.82], [-4.15, 0.57, 43.51], [-1.06, 0.57, 43.26], [-2.64, 2.87, 42.63], [-11.82, 2.87, 42.63], [-2.64, 0.57, 40.87], [-11.83, 0.57, 40.87], [-4.15, 2.87, 40.07], [-1.06, 2.87, 40.02], [-4.15, 0.57, 38.28], [-1.06, 0.57, 38.25], [-2.6, 2.87, 37.41], [-11.86, 2.87, 37.41], [-2.6, 0.57, 35.71], [-11.86, 0.57, 35.71], [-4.15, 2.87, 34.87], [-1.06, 2.87, 34.84], [-4.09, 0.57, 33.05], [-1.06, 0.57, 33.0], [-2.59, 2.87, 32.21], [-11.86, 2.87, 32.21], [-2.59, 0.57, 30.38], [-11.86, 0.57, 30.38], [-4.18, 2.87, 29.75], [-1.06, 2.87, 29.69]], "largest_force_eV_per_A": 0.058}, "run_times": ["structure search with the learned potential PET-MAD and D3 (96 atoms): 107 s on 16 vCPUs (AMD EPYC).", "r²SCAN+rVV10 potentials and edges of a bulk crystal in our DFT code (8 atoms): 18 s on 16 vCPUs (AMD EPYC).", "HSE06 band edges of a bulk crystal in our DFT code (8 atoms): 15 s on 16 vCPUs (AMD EPYC).", "r²SCAN+rVV10 relaxation of a slab in our DFT code, 3 runs (48 to 96 atoms): 77 to 369 s each on 16 vCPUs (AMD EPYC, Intel Xeon).", "r²SCAN+rVV10 single point of a slab in our DFT code (96 atoms): 213 s on 60 vCPUs (Intel Xeon).", "r²SCAN+rVV10 single point of a slab in our DFT code, 2 runs (48 atoms): 103 to 121 s each on 16 vCPUs (AMD EPYC, Intel Xeon)."]}